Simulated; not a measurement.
{"material": "P4₂/nmc HfO₂(101) on Fm-3m PbF₂(111)", "family": "junctions of semiconductors and insulators", "design": {"substrate": "PbF2", "film": "HfO2 P4_2/nmc", "fit": 1}, "method": "One abrupt interface between two stoichiometric slabs in vacuum, at 0 K, with the film strained to the substrate. Indices are on the axes of each space group's standard setting. Each crystal was relaxed beforehand in r²SCAN+rVV10 in VASP. The learned potential PET-MAD ranked its faces and endings, and with D3 chose the arrangement, and but for magnetic metals and some other magnets set the film's thinning and inner displacements and each slab's far face, which DFT holds as they are. r²SCAN+rVV10 in our DFT code (PAW, 480 eV, dipole correction) relaxed up to 6 Å on each side of the interface, and the same atoms of each slab alone, for up to three pairs of endings. The values are those of the pair with the highest work of separation less the cost of its two cuts, which is the potential's less what the bare slabs gain in DFT. Band edges are those of the unstrained bulk crystals in HSE06, plus any spin–orbit shift, lined up by the atoms' potentials in each slab's middle, and followed to the interface along any field there. The spin–orbit shifts of PbF₂ are HSE06's own, on that build. They're how far the whole zone's edges move, against the mean potential, when the coupling is turned on. The spin–orbit shifts of HfO₂ are from r²SCAN in VASP.", "check_against_measurements": {"summary": "The valence offsets were compared with published measurements on 103 pairs, whatever face was measured, and the conduction offsets on 40, many of them derived from measured gaps. They were 0.91 and 0.93 eV off (root mean square). Half of the valence offsets were within 0.38 eV, but 19 missed by over 1 eV, and the worst by 3.9 eV. Sorted afterwards, those with a face that is said to be made neutral by a partly filled plane, or with a warning of a field, did no better than predicting no change, and those with a gap of over 6 eV were about 1.2 eV off. The work and the dipole are unchecked. About a fifth of the library was added after this comparison: most of its magnets, ordered alloys and semimetals, every crystal of over 24 atoms, and those with Pr, Nd or a noble gas.", "properties": {"valence offset": {"bar": "missed, with a mean error in a change of 0.92 eV, against a bar of 0.35 and 1.76 for predicting no change", "least_change_taken_as_resolved": "0.95 eV"}, "conduction offset": {"bar": "missed, with a mean error in a change of 0.70 eV, against a bar of 0.35 and 1.42 for predicting no change", "least_change_taken_as_resolved": "0.95 eV"}}}, "known_limit": "Our DFT code often warns that a k-mesh, which is shifted off Γ, lacks the crystal's symmetry. For 107 bulk crystals with that warning, the HSE06 gaps were within 0.1 eV of VASP's. Its effect on the slabs is untested.", "warnings": ["Nothing tests how far the two crystals would react in time, or whether this interface could be grown. Other faces, endings or oxygen contents can give very different values."], "caution": "Some of these results are doubtful; see the notes after them.", "substrate": {"formula": "PbF2", "space_group": "Fm-3m", "lattice_lengths_A": [5.894, 5.894, 5.894], "face": "(111)", "cells_in_the_ending": 1, "outer_planes_before_relaxing": "F, Pb at 0.9 Å, F at 1.7 Å", "on_the_relaxed_bare_face": "each element's outermost atom lies at a depth of 0.0 Å for F and 0.6 Å for Pb", "hse06_gap_eV": 5.32, "r2scan_rvv10_gap_without_spin_orbit_coupling_eV": 4.88, "spin_orbit_coupling_included": true, "bare_ionisation_energy_eV": 7.55, "bare_electron_affinity_eV": 2.22}, "film": {"formula": "HfO2", "space_group": "P4_2/nmc", "lattice_lengths_A": [3.564, 3.564, 5.152], "face": "(101)", "cells_in_the_ending": 1, "outer_planes_before_relaxing": "O₂, Hf₂ at 0.9 Å, O₂ at 1.6 Å, O₂ at 3.1 Å", "on_the_relaxed_bare_face": "each element's outermost atom lies at a depth of 0.0 Å for O and 0.9 Å for Hf", "note": "The lattice lengths are the unstrained crystal's, and the bare levels the strained film's.", "hse06_gap_eV": 6.3, "r2scan_rvv10_gap_without_spin_orbit_coupling_eV": 5.16, "spin_orbit_coupling_included": true, "bare_ionisation_energy_eV": 8.29, "bare_electron_affinity_eV": 1.98}, "fit": "2 cells of HfO₂(101) on 3 of PbF₂(111), with [1-1-1] along [1-21], in 45.1 Å² and 138 atoms; the film is strained by +1.3% and −0.2% in the plane and −0.2% along its normal", "values": {"valence_offset_eV": -0.02, "conduction_offset_eV": 0.96, "work_of_separation_J_per_m2": 1.17, "shortest_distance_across_A": 2.09, "interface_dipole_eV": 0.72, "alignment": "between types I and II, as the two valence edges are nearly level"}, "standard_errors": {}, "definitions": {"valence_offset_eV": "The film's valence edge less the substrate's.", "conduction_offset_eV": "The film's conduction edge less the substrate's.", "work_of_separation_J_per_m2": "The energy to part the interface into two relaxed slabs, with the film still strained.", "shortest_distance_across_A": "The shortest distance between an atom of the substrate and one of the film.", "interface_dipole_eV": "How far joining raises the film's levels against the substrate's, from where a common vacuum level puts them."}, "search": ["the learned potential PET-MAD, with D3's dispersion, relaxed 32 placings, and has a work of separation of 1.14 J/m² for this one", "PbF₂ ends, before relaxing and in one cell of its face, in F, Pb at 0.9 Å, F at 1.7 Å", "HfO₂ ends, before relaxing and in one cell of its face, in O₂, Hf₂ at 0.9 Å, O₂ at 1.6 Å, O₂ at 3.1 Å"], "other_endings": [], "bonding": "shortest distance across 2.09 Å (Hf–F, the film's atom first); contacts within 1.17 times their covalent radii and 0.7 Å of both atoms' shortest: Hf–F 6.6 per nm² at 2.09–2.38 Å, O–Pb 2.2 per nm² at 2.35 Å", "structure": {"cell_A": [[0.0, 7.218, 0.0], [-6.251, -3.609, 0.0], [0.0, 0.0, 53.76]], "symbols": "F Pb F F Pb F F Pb F F Pb F F Pb F F Pb F F Pb F F Pb F F Pb F F Pb F F Pb F F Pb F F Pb F F Pb F F Pb F F Pb F F Pb F F Pb F O O Hf Hf O O O O Hf Hf O O O O Hf Hf O O O O Hf Hf O O O O Hf Hf O O O O Hf Hf O O O O Hf Hf O O O O Hf Hf O O O O Hf Hf O O O O Hf Hf O O O O Hf Hf O O O O Hf Hf O O O O Hf Hf O O O O Hf Hf O O", "substrate_atoms": 54, "positions_from_the_learned_potential_A": [[-4.17, 0.01, 7.12], [-2.09, 1.21, 7.79], [-4.17, 2.41, 8.71], [-2.08, 1.21, 10.25], [-4.17, 2.41, 11.18], [-4.17, 0.0, 12.04], [-4.17, 2.41, 13.75], [-4.17, 0.0, 14.6], [-2.08, 1.2, 15.45], [-4.17, 0.0, 17.15], [-2.08, 1.2, 18.0], [-4.17, 2.41, 18.85], [-2.08, 1.2, 20.55], [-4.12, 2.39, 21.42], [-4.19, -0.01, 22.24], [-4.09, 2.43, 24.09], [-4.22, 0.03, 24.96], [-2.17, -0.02, 26.23], [-0.0, 0.01, 7.12], [-4.17, -2.4, 7.79], [-0.0, 2.41, 8.71], [-4.17, -2.4, 10.25], [-0.0, 2.41, 11.18], [-0.0, 0.0, 12.04], [-6.25, -1.2, 13.75], [-0.0, 0.0, 14.6], [-4.17, -2.41, 15.45], [-0.0, 0.0, 17.15], [-4.17, -2.41, 18.0], [-6.25, -1.2, 18.85], [-4.17, -2.41, 20.55], [-0.02, 2.46, 21.38], [-6.2, 3.62, 22.3], [-0.2, 2.51, 24.0], [-0.04, 7.17, 24.7], [-4.88, -2.12, 26.09], [-2.08, 3.62, 7.12], [-0.01, 4.82, 7.79], [-2.08, -1.2, 8.71], [-6.25, 1.21, 10.25], [-2.09, -1.2, 11.18], [-2.08, 3.61, 12.04], [-2.08, -1.2, 13.75], [-2.08, 3.61, 14.6], [-0.0, 4.81, 15.45], [-2.08, 3.61, 17.15], [0.0, 4.81, 18.0], [-2.08, -1.2, 18.85], [0.0, 4.81, 20.55], [-2.13, 5.98, 21.41], [-2.1, 3.6, 22.22], [-2.0, 5.96, 23.89], [-1.95, 3.61, 25.05], [-6.1, 1.38, 25.72], [-3.16, 1.0, 46.64], [-3.3, 4.89, 46.41], [-2.15, 2.95, 45.7], [-5.34, -2.41, 45.8], [-4.15, 2.77, 45.12], [-4.37, -0.48, 44.88], [-5.24, -2.58, 43.74], [-2.3, 3.18, 43.48], [-4.29, -0.6, 42.84], [-4.3, 3.02, 42.89], [-3.15, 1.04, 42.27], [-3.36, 5.0, 41.99], [-4.22, 2.88, 40.82], [-4.44, -0.35, 40.52], [-3.29, 4.88, 39.93], [-3.29, 1.27, 39.94], [-5.27, -2.52, 39.36], [-2.36, 3.28, 39.06], [-3.21, 1.12, 37.89], [-3.42, 5.12, 37.6], [-2.28, 3.13, 37.01], [-5.4, -2.29, 37.01], [-4.26, 2.95, 36.43], [-1.35, 1.53, 36.13], [-5.32, -2.43, 34.96], [-2.41, 3.36, 34.67], [-4.4, -0.42, 34.08], [-4.39, 3.18, 34.09], [-3.25, 1.2, 33.51], [-3.46, 5.19, 33.21], [-4.35, 3.07, 32.04], [-1.47, 1.54, 31.78], [-3.57, 5.06, 31.12], [-3.43, 1.49, 31.11], [-5.53, -2.32, 30.64], [-2.45, 3.51, 30.42], [-2.81, 1.39, 29.15], [-3.74, -2.05, 28.84], [-2.47, 3.31, 28.33], [-5.69, -1.83, 28.02], [-4.19, 2.88, 27.39], [-1.16, 2.44, 26.95], [-0.04, 2.8, 46.64], [-0.17, 6.69, 46.41], [-5.28, 1.14, 45.7], [-2.21, -0.61, 45.8], [-1.02, 4.58, 45.12], [-1.25, 1.32, 44.88], [-2.11, -0.78, 43.74], [-5.43, 1.37, 43.48], [-1.17, 1.2, 42.84], [-1.17, 4.83, 42.89], [-0.03, 2.84, 42.27], [-0.24, 6.81, 41.99], [-1.09, 4.68, 40.82], [-1.31, 1.46, 40.52], [-0.17, 6.69, 39.93], [-0.16, 3.07, 39.94], [-2.15, -0.71, 39.36], [-5.49, 1.47, 39.06], [-0.08, 2.93, 37.89], [-0.3, 6.92, 37.6], [-5.41, 1.33, 37.01], [-2.28, -0.48, 37.01], [-1.13, 4.75, 36.43], [-4.48, -0.28, 36.13], [-2.19, -0.63, 34.96], [-5.54, 1.56, 34.67], [-1.27, 1.38, 34.08], [-1.26, 4.98, 34.09], [-0.12, 3.0, 33.51], [-0.34, 6.99, 33.21], [-0.95, 4.9, 32.05], [-4.55, -0.16, 31.64], [-0.3, 6.81, 31.19], [-0.35, 3.15, 31.19], [-2.21, -0.69, 30.44], [-5.37, 1.92, 30.04], [-0.21, 3.26, 29.17], [-0.41, 0.04, 28.37], [-5.66, 1.65, 28.06], [-2.52, -0.44, 28.26], [-1.47, 5.05, 27.72], [-4.5, 0.02, 27.48]], "relaxed_positions_A": [[-4.17, 0.01, 7.12], [-2.09, 1.21, 7.79], [-4.17, 2.41, 8.71], [-2.08, 1.21, 10.25], [-4.17, 2.41, 11.18], [-4.17, 0.0, 12.04], [-4.17, 2.41, 13.75], [-4.17, 0.0, 14.6], [-2.08, 1.2, 15.45], [-4.17, 0.0, 17.15], [-2.08, 1.2, 18.0], [-4.17, 2.41, 18.85], [-2.08, 1.2, 20.55], [-4.12, 2.4, 21.43], [-4.19, -0.01, 22.25], [-4.12, 2.44, 24.06], [-4.22, 0.03, 24.96], [-2.17, -0.04, 26.23], [-0.0, 0.01, 7.12], [-4.17, -2.4, 7.79], [-0.0, 2.41, 8.71], [-4.17, -2.4, 10.25], [-0.0, 2.41, 11.18], [0.0, 0.0, 12.04], [-6.25, -1.2, 13.75], [0.0, 0.0, 14.6], [-4.17, -2.41, 15.45], [0.0, 0.0, 17.15], [-4.17, -2.41, 18.0], [-6.25, -1.2, 18.85], [-4.17, -2.41, 20.55], [-0.02, 2.46, 21.39], [-6.2, 3.63, 22.31], [-0.19, 2.53, 24.0], [-0.03, 7.17, 24.69], [-4.86, -2.11, 26.08], [-2.08, 3.62, 7.12], [-0.01, 4.82, 7.79], [-2.08, -1.2, 8.71], [-6.25, 1.21, 10.25], [-2.09, -1.2, 11.18], [-2.08, 3.61, 12.04], [-2.08, -1.2, 13.75], [-2.08, 3.61, 14.6], [0.0, 4.81, 15.45], [-2.08, 3.61, 17.15], [0.0, 4.81, 18.0], [-2.08, -1.2, 18.85], [0.0, 4.81, 20.55], [-2.12, 5.98, 21.41], [-2.09, 3.61, 22.22], [-1.99, 5.98, 23.88], [-1.94, 3.62, 25.06], [-6.11, 1.37, 25.72], [-3.16, 0.99, 46.62], [-3.3, 4.88, 46.39], [-2.16, 2.94, 45.68], [-5.34, -2.42, 45.79], [-4.15, 2.77, 45.11], [-4.37, -0.49, 44.86], [-5.24, -2.59, 43.73], [-2.3, 3.17, 43.46], [-4.3, -0.61, 42.82], [-4.3, 3.02, 42.88], [-3.16, 1.03, 42.26], [-3.36, 5.0, 41.98], [-4.22, 2.87, 40.8], [-4.44, -0.36, 40.51], [-3.3, 4.88, 39.92], [-3.29, 1.26, 39.93], [-5.27, -2.52, 39.34], [-2.36, 3.27, 39.04], [-3.21, 1.12, 37.88], [-3.43, 5.11, 37.58], [-2.28, 3.13, 36.99], [-5.4, -2.29, 37.0], [-4.26, 2.94, 36.42], [-1.35, 1.52, 36.12], [-5.32, -2.44, 34.95], [-2.42, 3.36, 34.66], [-4.4, -0.43, 34.07], [-4.39, 3.17, 34.07], [-3.25, 1.19, 33.49], [-3.47, 5.18, 33.19], [-4.36, 3.06, 32.03], [-1.48, 1.54, 31.77], [-3.57, 5.06, 31.11], [-3.43, 1.49, 31.09], [-5.53, -2.32, 30.63], [-2.45, 3.51, 30.41], [-2.79, 1.39, 29.14], [-3.75, -2.06, 28.83], [-2.48, 3.31, 28.33], [-5.69, -1.83, 27.99], [-4.19, 2.87, 27.37], [-1.16, 2.44, 26.93], [-0.04, 2.8, 46.62], [-0.17, 6.69, 46.39], [-5.28, 1.14, 45.68], [-2.22, -0.61, 45.79], [-1.03, 4.57, 45.11], [-1.25, 1.32, 44.86], [-2.12, -0.78, 43.73], [-5.43, 1.37, 43.46], [-1.17, 1.2, 42.82], [-1.18, 4.82, 42.88], [-0.03, 2.84, 42.26], [-0.24, 6.8, 41.98], [-1.09, 4.67, 40.8], [-1.31, 1.45, 40.51], [-0.17, 6.68, 39.92], [-0.16, 3.07, 39.93], [-2.15, -0.72, 39.34], [-5.49, 1.47, 39.04], [-0.08, 2.92, 37.88], [-0.3, 6.92, 37.58], [-5.41, 1.32, 36.99], [-2.28, -0.49, 37.0], [-1.14, 4.75, 36.42], [-4.48, -0.28, 36.12], [-2.2, -0.63, 34.95], [-5.54, 1.55, 34.66], [-1.27, 1.37, 34.07], [-1.27, 4.98, 34.07], [-0.13, 3.0, 33.49], [-0.34, 6.99, 33.19], [-0.96, 4.9, 32.03], [-4.55, -0.16, 31.62], [-0.3, 6.8, 31.17], [-0.36, 3.14, 31.18], [-2.21, -0.7, 30.43], [-5.36, 1.92, 30.03], [-0.22, 3.25, 29.16], [-0.41, 0.03, 28.36], [-5.67, 1.65, 28.05], [-2.52, -0.44, 28.25], [-1.47, 5.04, 27.71], [-4.5, 0.02, 27.46]], "largest_force_eV_per_A": 0.041}, "notes_on_the_results": {"warnings": ["The joined cell has rearranged, moving an atom of F in PbF₂ by 1.4 Å, and another search could end elsewhere.", "The comparison with measurements had no search of the whole zone, and took every spin–orbit shift from r²SCAN, so it doesn't test how the edges of PbF₂ are found here."]}, "run_times": ["structure search with the learned potential PET-MAD and D3 (138 atoms): 414 s on 16 vCPUs (AMD EPYC).", "r²SCAN+rVV10 potentials and edges of a bulk crystal in our DFT code, 2 runs (3 to 6 atoms): 4 to 5 s each on 16 vCPUs (AMD EPYC).", "HSE06 band edges of a bulk crystal in our DFT code, 2 runs (3 to 6 atoms): 6 to 7 s each on 16 vCPUs (AMD EPYC).", "r²SCAN+rVV10 relaxation of a slab in our DFT code, 3 runs (54 to 138 atoms): 62 to 371 s each on 16 vCPUs (AMD EPYC).", "r²SCAN+rVV10 single point of a slab in our DFT code, 3 runs (54 to 138 atoms): 19 to 445 s each on 16 vCPUs (AMD EPYC).", "HSE06 band edges of PbF₂, at listed points and over the zone, in our DFT code (3 atoms): 8 s on 16 vCPUs (AMD EPYC).", "HSE06 band edges of PbF₂ over the zone, without and with spin–orbit coupling, each started from r²SCAN, in our DFT code (3 atoms): 28 s on 16 vCPUs (Intel Xeon).", "HSE06 band edges of HfO₂, at listed points and over the zone, in our DFT code (6 atoms): 7 s on 16 vCPUs (AMD EPYC)."]}